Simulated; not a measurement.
{"material": "R-3 ZnTiO₃(0001) on P-3c1 Mg₄Nb₂O₉(0001)", "family": "junctions of semiconductors and insulators", "design": {"substrate": "Mg4Nb2O9", "film": "ZnTiO3", "fit": 1}, "method": "One abrupt interface between two stoichiometric slabs in vacuum, at 0 K, with the film strained to the substrate. Indices are on the axes of each space group's standard setting. Each crystal was relaxed beforehand in r²SCAN+rVV10 in VASP. The learned potential PET-MAD ranked its faces and endings, and with D3 chose the arrangement, and but for magnetic metals and some other magnets set the film's thinning and inner displacements and each slab's far face, which DFT holds as they are. r²SCAN+rVV10 in our DFT code (PAW, 480 eV, dipole correction) relaxed up to 6 Å on each side of the interface, and the same atoms of each slab alone, for up to three pairs of endings. The values are those of the pair with the highest work of separation less the cost of its two cuts, which is the potential's less what the bare slabs gain in DFT. Band edges are those of the unstrained bulk crystals in HSE06, plus any spin–orbit shift from r²SCAN in VASP, lined up by the atoms' potentials in each slab's middle, and followed to the interface along any field there.", "check_against_measurements": {"summary": "The valence offsets were compared with published measurements on 103 pairs, whatever face was measured, and the conduction offsets on 40, many of them derived from measured gaps. They were 0.91 and 0.93 eV off (root mean square). Half of the valence offsets were within 0.38 eV, but 19 missed by over 1 eV, and the worst by 3.9 eV. Sorted afterwards, those with a face that is said to be made neutral by a partly filled plane, or with a warning of a field, did no better than predicting no change, and those with a gap of over 6 eV were about 1.2 eV off. The work and the dipole are unchecked. About a fifth of the library was added after this comparison: most of its magnets, ordered alloys and semimetals, every crystal of over 24 atoms, and those with Pr, Nd or a noble gas.", "properties": {"valence offset": {"bar": "missed, with a mean error in a change of 0.92 eV, against a bar of 0.35 and 1.76 for predicting no change", "least_change_taken_as_resolved": "0.95 eV"}, "conduction offset": {"bar": "missed, with a mean error in a change of 0.70 eV, against a bar of 0.35 and 1.42 for predicting no change", "least_change_taken_as_resolved": "0.95 eV"}}}, "known_limit": "Our DFT code often warns that a k-mesh, which is shifted off Γ, lacks the crystal's symmetry. For 107 bulk crystals with that warning, the HSE06 gaps were within 0.1 eV of VASP's. Its effect on the slabs is untested.", "warnings": ["Only those faces of Mg₄Nb₂O₉ that have small cells were tried, so it may have one of lower energy.", "Nothing tests how far the two crystals would react in time, or whether this interface could be grown. Other faces, endings or oxygen contents can give very different values."], "substrate": {"formula": "Mg4Nb2O9", "space_group": "P-3c1", "lattice_lengths_A": [5.138, 5.138, 13.939], "face": "(0001)", "cells_in_the_ending": 1, "outer_planes_before_relaxing": "Mg, O₃ at 0.9 Å, Nb at 1.7 Å, Mg at 2.4 Å", "on_the_relaxed_bare_face": "each element's outermost atom lies at a depth of 0.0 Å for Mg, 0.3 Å for O and 1.1 Å for Nb", "hse06_gap_eV": 5.25, "r2scan_rvv10_gap_without_spin_orbit_coupling_eV": 4.14, "spin_orbit_coupling_included": true, "bare_ionisation_energy_eV": 6.45, "bare_electron_affinity_eV": 1.21}, "film": {"formula": "ZnTiO3", "space_group": "R-3", "lattice_lengths_A": [5.069, 5.069, 13.822], "face": "(0001)", "cells_in_the_ending": 1, "outer_planes_before_relaxing": "Zn, O₃ at 0.8 Å, Ti at 1.6 Å, Ti at 2.2 Å", "on_the_relaxed_bare_face": "each element's outermost atom lies at a depth of 0.0 Å for Zn, 0.2 Å for O and 1.0 Å for Ti", "note": "The lattice lengths are the unstrained crystal's, and the bare levels the strained film's.", "hse06_gap_eV": 4.76, "r2scan_rvv10_gap_without_spin_orbit_coupling_eV": 3.45, "spin_orbit_coupling_included": true, "bare_ionisation_energy_eV": 7.56, "bare_electron_affinity_eV": 2.8}, "fit": "1 cell of ZnTiO₃(0001) on 1 of Mg₄Nb₂O₉(0001), with [1-210] along [11-20], in 22.9 Å² and 85 atoms; the film is strained by +1.4% and +1.4% in the plane and −0.9% along its normal", "values": {"valence_offset_eV": -0.04, "conduction_offset_eV": -0.52, "work_of_separation_J_per_m2": 2.25, "shortest_distance_across_A": 2.16, "interface_dipole_eV": 1.07, "alignment": "between types I and II, as the two valence edges are nearly level"}, "standard_errors": {}, "definitions": {"valence_offset_eV": "The film's valence edge less the substrate's.", "conduction_offset_eV": "The film's conduction edge less the substrate's.", "work_of_separation_J_per_m2": "The energy to part the interface into two relaxed slabs, with the film still strained.", "shortest_distance_across_A": "The shortest distance between an atom of the substrate and one of the film.", "interface_dipole_eV": "How far joining raises the film's levels against the substrate's, from where a common vacuum level puts them."}, "search": ["the learned potential PET-MAD, with D3's dispersion, relaxed 32 placings, and has a work of separation of 2.33 J/m² for this one", "Mg₄Nb₂O₉ ends, before relaxing and in one cell of its face, in Mg, O₃ at 0.9 Å, Nb at 1.7 Å, Mg at 2.4 Å", "ZnTiO₃ ends, before relaxing and in one cell of its face, in Zn, O₃ at 0.8 Å, Ti at 1.6 Å, Ti at 2.2 Å"], "other_endings": [], "bonding": "shortest distance across 2.16 Å (O–Mg, the film's atom first); contacts within 1.17 times their covalent radii and 0.7 Å of both atoms' shortest: O–Mg 13.1 per nm² at 2.16–2.17 Å, Zn–O 13.1 per nm² at 2.19 Å", "structure": {"cell_A": [[5.138, 0.0, 0.0], [-2.569, 4.449, 0.0], [0.0, 0.0, 50.4]], "symbols": "Mg O O O Nb Mg O O O Mg Nb O O O Mg Mg O O O Nb Mg O O O Mg Nb O O O Mg Mg O O O Nb Mg O O O Mg Nb O O O Mg Zn O O O Ti Ti O O O Zn Zn O O O Ti Ti O O O Zn Zn O O O Ti Ti O O O Zn Zn O O O Ti Ti O O O Zn", "substrate_atoms": 45, "positions_from_the_learned_potential_A": [[-0.0, 2.96, 6.54], [4.18, 1.39, 6.88], [1.68, 0.13, 6.88], [1.84, 2.92, 6.88], [2.57, 4.45, 7.7], [2.57, 1.48, 8.27], [-1.81, 3.15, 9.2], [0.74, 1.3, 9.2], [1.06, 4.44, 9.2], [-0.0, 2.97, 10.06], [2.57, 4.45, 10.71], [1.6, 3.03, 11.52], [-0.85, 4.32, 11.52], [-0.75, 1.55, 11.52], [2.57, 1.48, 12.47], [-0.0, 2.97, 12.92], [0.97, 1.42, 13.87], [3.42, 0.13, 13.87], [3.32, 2.9, 13.87], [0.0, 0.0, 14.67], [2.57, 1.48, 15.36], [-0.75, 1.29, 16.18], [1.82, 3.16, 16.18], [1.49, 0.0, 16.18], [-0.0, 2.97, 17.0], [0.0, 0.0, 17.69], [-1.6, 3.03, 18.49], [0.85, 4.32, 18.49], [0.75, 1.55, 18.49], [2.57, 1.48, 19.44], [-0.0, 2.97, 19.89], [4.17, 1.42, 20.84], [1.72, 0.13, 20.84], [1.82, 2.9, 20.84], [2.57, 4.45, 21.65], [2.57, 1.48, 22.33], [-1.82, 3.16, 23.15], [0.74, 1.29, 23.15], [1.08, 4.45, 23.15], [0.0, 2.97, 24.0], [0.0, 0.0, 24.66], [1.6, 3.03, 25.45], [-0.85, 4.33, 25.44], [-0.75, 1.55, 25.44], [2.57, 1.49, 26.34], [-0.0, 2.96, 43.86], [1.86, 3.0, 43.66], [4.24, 1.32, 43.66], [1.6, 0.11, 43.66], [2.56, 1.48, 42.86], [2.57, 4.44, 42.36], [3.29, 2.91, 41.51], [3.44, 0.14, 41.51], [0.97, 1.39, 41.51], [-0.0, 2.96, 40.67], [2.57, 1.48, 39.92], [-0.7, 1.55, 39.11], [-0.87, 4.28, 39.11], [1.58, 3.06, 39.11], [2.57, 4.45, 38.3], [0.0, 2.96, 37.75], [0.7, 1.41, 36.94], [-1.69, 3.13, 36.93], [0.99, 4.35, 36.94], [2.57, 1.48, 36.14], [2.57, 4.45, 35.34], [1.87, 0.06, 34.55], [1.69, 2.79, 34.55], [4.15, 1.58, 34.55], [0.0, 2.96, 33.74], [2.57, 1.48, 33.18], [0.7, 4.38, 32.37], [0.88, 1.65, 32.37], [-1.58, 2.86, 32.37], [2.57, 4.45, 31.59], [0.0, 2.97, 30.79], [1.86, 3.04, 29.99], [4.27, 1.31, 29.99], [1.57, 0.09, 29.99], [2.57, 1.48, 29.23], [0.0, 0.0, 28.61], [3.27, 2.89, 27.82], [3.44, 0.18, 27.82], [1.0, 1.39, 27.82], [0.0, 2.97, 26.95]], "relaxed_positions_A": [[-0.0, 2.96, 6.54], [4.18, 1.39, 6.88], [1.68, 0.13, 6.88], [1.84, 2.92, 6.88], [2.57, 4.45, 7.7], [2.57, 1.48, 8.27], [-1.81, 3.15, 9.2], [0.74, 1.3, 9.2], [1.06, 4.44, 9.2], [-0.0, 2.97, 10.06], [2.57, 4.45, 10.71], [1.6, 3.03, 11.52], [-0.85, 4.32, 11.52], [-0.75, 1.55, 11.52], [2.57, 1.48, 12.47], [0.0, 2.97, 12.92], [0.97, 1.42, 13.87], [3.42, 0.13, 13.87], [3.32, 2.9, 13.87], [0.0, 0.0, 14.67], [2.57, 1.48, 15.36], [-0.75, 1.29, 16.18], [1.82, 3.16, 16.18], [1.49, 0.0, 16.18], [0.0, 2.97, 17.0], [0.0, 0.0, 17.69], [-1.6, 3.03, 18.49], [0.85, 4.32, 18.49], [0.75, 1.55, 18.49], [2.57, 1.48, 19.44], [0.0, 2.97, 19.89], [4.17, 1.42, 20.84], [1.72, 0.13, 20.84], [1.82, 2.9, 20.84], [2.57, 4.45, 21.64], [2.57, 1.48, 22.33], [-1.82, 3.16, 23.15], [0.75, 1.29, 23.15], [1.08, 4.45, 23.15], [0.0, 2.97, 24.0], [0.0, 0.0, 24.65], [1.6, 3.03, 25.46], [-0.86, 4.32, 25.46], [-0.75, 1.55, 25.46], [2.57, 1.48, 26.35], [-0.0, 2.96, 43.88], [1.86, 3.01, 43.67], [4.24, 1.32, 43.68], [1.6, 0.11, 43.67], [2.56, 1.48, 42.87], [2.57, 4.45, 42.38], [3.29, 2.91, 41.52], [3.44, 0.14, 41.52], [0.97, 1.39, 41.52], [-0.0, 2.97, 40.69], [2.57, 1.48, 39.94], [-0.7, 1.55, 39.13], [-0.87, 4.28, 39.13], [1.58, 3.07, 39.12], [2.57, 4.45, 38.32], [0.0, 2.97, 37.76], [0.7, 1.41, 36.95], [-1.69, 3.13, 36.95], [0.99, 4.35, 36.95], [2.57, 1.48, 36.15], [2.57, 4.45, 35.36], [1.87, 0.07, 34.56], [1.69, 2.8, 34.56], [4.15, 1.58, 34.56], [0.0, 2.97, 33.75], [2.57, 1.48, 33.2], [0.7, 4.38, 32.39], [0.88, 1.65, 32.39], [-1.58, 2.87, 32.39], [2.57, 4.45, 31.6], [0.0, 2.97, 30.79], [1.87, 3.04, 30.01], [4.27, 1.31, 30.01], [1.57, 0.09, 30.01], [2.57, 1.48, 29.24], [0.0, 0.0, 28.62], [3.27, 2.89, 27.84], [3.44, 0.17, 27.84], [1.0, 1.39, 27.84], [0.0, 2.97, 26.95]], "largest_force_eV_per_A": 0.018}, "run_times": ["structure search with the learned potential PET-MAD and D3 (85 atoms): 166 s on 16 vCPUs (Intel Xeon).", "r²SCAN+rVV10 potentials and edges of a bulk crystal in our DFT code, 2 runs (10 to 30 atoms): 8 to 10 s each on 16 vCPUs (AMD EPYC).", "HSE06 band edges of a bulk crystal in our DFT code (30 atoms): 11 s on 60 vCPUs (AMD EPYC).", "HSE06 band edges of a bulk crystal in our DFT code (10 atoms): 10 s on 16 vCPUs (AMD EPYC).", "r²SCAN+rVV10 relaxation of a slab in our DFT code, 3 runs (40 to 85 atoms): 42 to 93 s each on 16 vCPUs (AMD EPYC, Intel Xeon).", "r²SCAN+rVV10 single point of a slab in our DFT code, 3 runs (40 to 85 atoms): 21 to 67 s each on 16 vCPUs (AMD EPYC)."]}